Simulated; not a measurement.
{"formula": "Pd3ScS4", "space_group": "Pm-3n", "property": "plasma frequency and Fermi velocity", "method": {"name": "r²SCAN", "program": "The DFT code and BoltzTraP2 26.3.1", "known_error": "In our tests on 28 metals, its plasma frequencies missed the measured ones by 13% in the median and were mostly too high, most of all in the magnets Fe and FeSn, at 1.7 and 2.6 times the measured."}, "notes": ["BoltzTraP2 interpolated the bands from 40 irreducible k-points. The sums over the Fermi surface are at 300 K, without spin–orbit coupling. The plasma frequency is Drude's, unscreened. All electrons are taken to have one mean free path λ, which isn't calculated. Correlations that make electrons heavier are left out."], "structure": {"cell": {"a": 6.594}, "sites": [["Pd", "6c", 0.25, 0, 0.5], ["Sc", "2a", 0, 0, 0], ["S", "8e", 0.25, 0.25, 0.25]], "relaxed_in": "r²SCAN", "starting_structure": "a guess, made by putting other elements into another crystal's structure, and relaxing or resizing it with learned potentials"}, "values": {"plasma_frequency_eV": 2.68, "rms_fermi_velocity_1e5_m_per_s": 2.96, "resistivity_times_mean_free_path_1e-16_ohm_m2": 23.4}, "ground_state": {"method": "r²SCAN", "program": "dft", "energy_above_hull_meV_per_atom": 113, "magnetic_order": "none"}, "notes_on_the_results": {"notes": ["On their own k-mesh, these sums have 0.56 states per eV and atom at the Fermi level."]}, "run_times": {"this_property": ["r²SCAN single point with band energies (16 atoms, 256 k-points, bands at 19 k-points): 13 s on 4 vCPUs (AMD EPYC).", "r²SCAN single point with band energies, 2 runs (16 atoms, 256 k-points): 8 s (bands at 40 k-points) and 18 s (bands at 320 k-points) on 16 vCPUs (AMD EPYC).", "BoltzTraP2, band interpolation and Boltzmann transport, 2 runs (16 atoms, 6 bands): 4 s (19 irreducible k-points) and 5 s (40 irreducible k-points) on 4 vCPUs (Intel Xeon).", "Together these used 8.4 vCPU-minutes."]}}